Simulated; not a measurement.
{"material": "F-43m InAs(110) on P6₃/mmc MoTe₂(0001)", "family": "junctions of semiconductors and insulators", "design": {"substrate": "MoTe2", "film": "InAs", "fit": 1}, "method": "One abrupt interface between two stoichiometric slabs in vacuum, at 0 K, with the film strained to the substrate. Indices are on the axes of each space group's standard setting. Each crystal was relaxed beforehand in r²SCAN+rVV10 in VASP. The learned potential PET-MAD ranked its faces and endings, and with D3 chose the arrangement, and but for magnetic metals and some other magnets set the film's thinning and inner displacements and each slab's far face, which DFT holds as they are. r²SCAN+rVV10 in our DFT code (PAW, 480 eV, dipole correction) relaxed up to 6 Å on each side of the interface, and the same atoms of each slab alone, for up to three pairs of endings. The values are those of the pair with the highest work of separation less the cost of its two cuts, which is the potential's less what the bare slabs gain in DFT. Band edges are those of the unstrained bulk crystals in HSE06, plus any spin–orbit shift from r²SCAN in VASP, lined up by the atoms' potentials in each slab's middle, and followed to the interface along any field there.", "check_against_measurements": {"summary": "The valence offsets were compared with published measurements on 103 pairs, whatever face was measured, and the conduction offsets on 40, many of them derived from measured gaps. They were 0.91 and 0.93 eV off (root mean square). Half of the valence offsets were within 0.38 eV, but 19 missed by over 1 eV, and the worst by 3.9 eV. Sorted afterwards, those with a face that is said to be made neutral by a partly filled plane, or with a warning of a field, did no better than predicting no change, and those with a gap of over 6 eV were about 1.2 eV off. The work and the dipole are unchecked. About a fifth of the library was added after this comparison: most of its magnets, ordered alloys and semimetals, every crystal of over 24 atoms, and those with Pr, Nd or a noble gas.", "properties": {"valence offset": {"bar": "missed, with a mean error in a change of 0.92 eV, against a bar of 0.35 and 1.76 for predicting no change", "least_change_taken_as_resolved": "0.95 eV"}, "conduction offset": {"bar": "missed, with a mean error in a change of 0.70 eV, against a bar of 0.35 and 1.42 for predicting no change", "least_change_taken_as_resolved": "0.95 eV"}}}, "known_limit": "Our DFT code often warns that a k-mesh, which is shifted off Γ, lacks the crystal's symmetry. For 107 bulk crystals with that warning, the HSE06 gaps were within 0.1 eV of VASP's. Its effect on the slabs is untested.", "warnings": ["Nothing tests how far the two crystals would react in time, or whether this interface could be grown. Other faces, endings or oxygen contents can give very different values."], "caution": "Some of these results are doubtful; see the notes after them.", "substrate": {"formula": "MoTe2", "space_group": "P6_3/mmc", "lattice_lengths_A": [3.546, 3.546, 14.239], "face": "(0001)", "cells_in_the_ending": 1, "outer_planes_before_relaxing": "Te, Mo at 1.8 Å", "on_the_relaxed_bare_face": "each element's outermost atom lies at a depth of 0.0 Å for Te and 1.8 Å for Mo", "hse06_gap_eV": 1.21, "r2scan_rvv10_gap_without_spin_orbit_coupling_eV": 0.9, "spin_orbit_coupling_included": true, "bare_ionisation_energy_eV": 5.14, "bare_electron_affinity_eV": 3.93}, "film": {"formula": "InAs", "space_group": "F-43m", "lattice_lengths_A": [6.088, 6.088, 6.088], "face": "(110)", "cells_in_the_ending": 1, "outer_planes_before_relaxing": "InAs, InAs at 2.2 Å", "on_the_relaxed_bare_face": "each element's outermost atom lies at a depth of 0.0 Å for As and 0.7 Å for In", "note": "The lattice lengths are the unstrained crystal's, and the bare levels the strained film's.", "hse06_gap_eV": 0.29, "r2scan_rvv10_gap_without_spin_orbit_coupling_eV": 0.12, "spin_orbit_coupling_included": true, "bare_ionisation_energy_eV": 5.17, "bare_electron_affinity_eV": 4.88}, "fit": "4 cells of InAs(110) on 10 of MoTe₂(0001), with [001] along [1-100], in 108.9 Å² and 208 atoms; the film is strained by +3.0% and +0.9% in the plane and −1.1% along its normal", "values": {"valence_offset_eV": 0.11, "conduction_offset_eV": -0.81, "work_of_separation_J_per_m2": 0.27, "shortest_distance_across_A": 3.51, "interface_dipole_eV": 0.13, "alignment": "between types I and II, as the two valence edges are nearly level"}, "standard_errors": {}, "definitions": {"valence_offset_eV": "The film's valence edge less the substrate's.", "conduction_offset_eV": "The film's conduction edge less the substrate's.", "work_of_separation_J_per_m2": "The energy to part the interface into two relaxed slabs, with the film still strained.", "shortest_distance_across_A": "The shortest distance between an atom of the substrate and one of the film.", "interface_dipole_eV": "How far joining raises the film's levels against the substrate's, from where a common vacuum level puts them."}, "search": ["the learned potential PET-MAD, with D3's dispersion, relaxed 32 placings, and has a work of separation of 0.32 J/m² for this one", "MoTe₂ ends, before relaxing and in one cell of its face, in Te, Mo at 1.8 Å", "InAs ends, before relaxing and in one cell of its face, in InAs, InAs at 2.2 Å"], "other_endings": [], "bonding": "shortest distance across 3.51 Å (As–Te, the film's atom first); contacts within 1.17 times their covalent radii and 0.7 Å of both atoms' shortest: none", "structure": {"cell_A": [[0.0, 6.142, 0.0], [-17.729, 0.0, 0.0], [0.0, 0.0, 64.0]], "symbols": "Te Mo Te Te Mo Te Te Mo Te Te Mo Te Te Mo Te Te Mo Te Te Mo Te Te Mo Te Te Mo Te Te Mo Te Te Mo Te Te Mo Te Te Mo Te Te Mo Te Te Mo Te Te Mo Te Te Mo Te Te Mo Te Te Mo Te Te Mo Te Te Mo Te Te Mo Te Te Mo Te Te Mo Te Te Mo Te Te Mo Te Te Mo Te Te Mo Te Te Mo Te Te Mo Te Te Mo Te Te Mo Te Te Mo Te Te Mo Te Te Mo Te Te Mo Te Te Mo Te Te Mo Te Te Mo Te Te Mo Te In As In As In As In As In As In As In As In As In As In As In As In As In As In As In As In As In As In As In As In As In As In As In As In As In As In As In As In As In As In As In As In As In As In As In As In As In As In As In As In As In As In As In As In As", "substrate_atoms": 120, "positions_from_the_learned_potential_A": [[-12.42, 1.02, 7.19], [-14.19, 2.05, 8.98], [-12.42, 1.02, 10.77], [-14.18, 2.05, 14.25], [-12.41, 1.02, 16.05], [-14.18, 2.05, 17.84], [-12.41, 1.02, 21.37], [-14.18, 2.05, 23.17], [-12.41, 1.02, 24.96], [-14.17, 2.06, 28.46], [-12.4, 1.03, 30.25], [-14.17, 2.07, 32.03], [-14.19, 4.09, 7.19], [-15.96, 5.12, 8.98], [-14.19, 4.09, 10.77], [-15.96, 5.12, 14.25], [-14.18, 4.09, 16.05], [-15.96, 5.12, 17.84], [-14.18, 4.09, 21.37], [-15.96, 5.12, 23.17], [-14.18, 4.09, 24.96], [-15.94, 5.12, 28.45], [-14.17, 4.11, 30.24], [-15.96, 5.11, 32.04], [-8.87, 1.02, 7.19], [-10.64, 2.05, 8.98], [-8.87, 1.02, 10.77], [-10.64, 2.05, 14.25], [-8.86, 1.02, 16.05], [-10.64, 2.05, 17.84], [-8.86, 1.02, 21.37], [-10.64, 2.05, 23.17], [-8.86, 1.02, 24.96], [-10.63, 2.06, 28.46], [-8.85, 1.02, 30.25], [-10.63, 2.07, 32.03], [-10.64, 4.09, 7.19], [-12.42, 5.12, 8.98], [-10.64, 4.09, 10.77], [-12.41, 5.12, 14.25], [-10.64, 4.09, 16.05], [-12.41, 5.12, 17.84], [-10.64, 4.09, 21.37], [-12.41, 5.12, 23.17], [-10.64, 4.09, 24.96], [-12.4, 5.13, 28.45], [-10.63, 4.11, 30.24], [-12.4, 5.13, 32.05], [-5.32, 1.02, 7.19], [-7.1, 2.05, 8.98], [-5.32, 1.02, 10.77], [-7.09, 2.05, 14.25], [-5.32, 1.02, 16.05], [-7.09, 2.05, 17.84], [-5.32, 1.02, 21.37], [-7.09, 2.05, 23.17], [-5.32, 1.02, 24.96], [-7.08, 2.03, 28.45], [-5.31, 1.01, 30.26], [-7.09, 2.05, 32.05], [-7.1, 4.09, 7.19], [-8.87, 5.12, 8.98], [-7.1, 4.09, 10.77], [-8.86, 5.12, 14.25], [-7.09, 4.09, 16.05], [-8.86, 5.12, 17.84], [-7.09, 4.09, 21.37], [-8.86, 5.12, 23.17], [-7.09, 4.09, 24.96], [-8.86, 5.12, 28.45], [-7.08, 4.08, 30.23], [-8.84, 5.11, 32.03], [-1.78, 1.02, 7.19], [-3.55, 2.05, 8.98], [-1.78, 1.02, 10.77], [-3.55, 2.05, 14.25], [-1.77, 1.02, 16.05], [-3.55, 2.05, 17.84], [-1.77, 1.02, 21.37], [-3.55, 2.05, 23.17], [-1.77, 1.02, 24.96], [-3.53, 2.01, 28.44], [-1.76, 1.01, 30.26], [-3.53, 2.03, 32.05], [-3.55, 4.09, 7.19], [-5.33, 5.12, 8.98], [-3.55, 4.09, 10.77], [-5.32, 5.12, 14.25], [-3.55, 4.09, 16.05], [-5.32, 5.12, 17.84], [-3.55, 4.09, 21.37], [-5.32, 5.12, 23.17], [-3.55, 4.09, 24.96], [-5.31, 5.11, 28.44], [-3.53, 4.06, 30.21], [-5.29, 5.07, 32.0], [-15.96, 1.02, 7.19], [-0.01, 2.05, 8.98], [-15.96, 1.02, 10.77], [0.0, 2.05, 14.25], [-15.96, 1.02, 16.05], [0.0, 2.05, 17.84], [-15.96, 1.02, 21.37], [0.0, 2.05, 23.17], [-15.96, 1.02, 24.96], [-17.72, 2.03, 28.45], [-15.94, 1.02, 30.26], [-17.71, 2.05, 32.05], [-0.0, 4.09, 7.19], [-1.78, 5.12, 8.98], [-0.01, 4.09, 10.77], [-1.77, 5.12, 14.25], [0.0, 4.09, 16.05], [-1.77, 5.12, 17.84], [0.0, 4.09, 21.37], [-1.77, 5.12, 23.17], [0.0, 4.09, 24.96], [-1.76, 5.11, 28.44], [-17.71, 4.08, 30.23], [-1.77, 5.07, 32.0], [-16.82, 1.6, 56.1], [-1.3, 0.35, 56.81], [-1.3, 5.11, 54.54], [-16.81, 3.62, 54.44], [-16.82, 2.01, 52.3], [-1.3, 0.5, 52.35], [-1.31, 5.1, 50.21], [-16.82, 3.6, 50.21], [-3.52, 2.03, 48.08], [-1.31, 0.53, 48.08], [-1.31, 5.1, 45.95], [-3.52, 3.6, 45.95], [-16.82, 2.03, 43.82], [-1.31, 0.53, 43.82], [-1.31, 5.1, 41.69], [-16.82, 3.6, 41.69], [-16.82, 2.02, 39.59], [-1.31, 0.52, 39.57], [-1.31, 5.13, 37.41], [-16.82, 3.64, 37.46], [-16.81, 1.67, 35.76], [-1.29, 0.38, 35.16], [-3.52, 1.6, 56.1], [-5.73, 0.35, 56.81], [-5.73, 5.11, 54.54], [-3.52, 3.62, 54.44], [-3.52, 2.01, 52.3], [-5.74, 0.5, 52.35], [-5.74, 5.1, 50.21], [-3.52, 3.6, 50.21], [-7.96, 2.03, 48.08], [-5.74, 0.53, 48.08], [-5.74, 5.1, 45.95], [-7.96, 3.6, 45.95], [-3.52, 2.03, 43.82], [-5.74, 0.53, 43.82], [-5.74, 5.1, 41.69], [-3.52, 3.6, 41.69], [-3.52, 2.03, 39.59], [-5.74, 0.52, 39.56], [-5.73, 5.13, 37.4], [-3.52, 3.63, 37.44], [-3.53, 1.67, 35.72], [-5.76, 0.38, 35.16], [-7.95, 1.6, 56.1], [-10.17, 0.35, 56.81], [-10.16, 5.11, 54.54], [-7.95, 3.62, 54.44], [-7.95, 2.01, 52.3], [-10.17, 0.5, 52.35], [-10.17, 5.1, 50.21], [-7.96, 3.6, 50.21], [-12.39, 2.03, 48.08], [-10.17, 0.53, 48.08], [-10.17, 5.1, 45.95], [-12.39, 3.6, 45.95], [-7.96, 2.03, 43.82], [-10.17, 0.53, 43.82], [-10.17, 5.1, 41.69], [-7.96, 3.6, 41.69], [-7.96, 2.03, 39.59], [-10.17, 0.52, 39.56], [-10.17, 5.13, 37.39], [-7.96, 3.64, 37.45], [-7.96, 1.68, 35.75], [-10.18, 0.37, 35.13], [-12.38, 1.6, 56.1], [-14.6, 0.35, 56.81], [-14.59, 5.11, 54.54], [-12.38, 3.62, 54.44], [-12.39, 2.01, 52.3], [-14.6, 0.5, 52.35], [-14.61, 5.1, 50.21], [-12.39, 3.6, 50.21], [-16.82, 2.03, 48.08], [-14.61, 0.53, 48.08], [-14.61, 5.1, 45.95], [-16.82, 3.6, 45.95], [-12.39, 2.03, 43.82], [-14.61, 0.53, 43.82], [-14.61, 5.1, 41.69], [-12.39, 3.6, 41.69], [-12.39, 2.02, 39.6], [-14.6, 0.52, 39.56], [-14.61, 5.13, 37.39], [-12.39, 3.64, 37.46], [-12.39, 1.67, 35.77], [-14.59, 0.37, 35.13]], "relaxed_positions_A": [[-12.42, 1.02, 7.19], [-14.19, 2.05, 8.98], [-12.42, 1.02, 10.77], [-14.18, 2.05, 14.25], [-12.41, 1.02, 16.05], [-14.18, 2.05, 17.84], [-12.41, 1.02, 21.37], [-14.18, 2.05, 23.17], [-12.41, 1.02, 24.96], [-14.17, 2.06, 28.45], [-12.4, 1.03, 30.24], [-14.17, 2.08, 32.02], [-14.19, 4.09, 7.19], [-15.96, 5.12, 8.98], [-14.19, 4.09, 10.77], [-15.96, 5.12, 14.25], [-14.18, 4.09, 16.05], [-15.96, 5.12, 17.84], [-14.18, 4.09, 21.37], [-15.96, 5.12, 23.17], [-14.18, 4.09, 24.96], [-15.94, 5.13, 28.43], [-14.17, 4.12, 30.23], [-15.96, 5.11, 32.03], [-8.87, 1.02, 7.19], [-10.64, 2.05, 8.98], [-8.87, 1.02, 10.77], [-10.64, 2.05, 14.25], [-8.86, 1.02, 16.05], [-10.64, 2.05, 17.84], [-8.86, 1.02, 21.37], [-10.64, 2.05, 23.17], [-8.86, 1.02, 24.96], [-10.63, 2.05, 28.45], [-8.86, 1.02, 30.25], [-10.63, 2.08, 32.02], [-10.64, 4.09, 7.19], [-12.42, 5.12, 8.98], [-10.64, 4.09, 10.77], [-12.41, 5.12, 14.25], [-10.64, 4.09, 16.05], [-12.41, 5.12, 17.84], [-10.64, 4.09, 21.37], [-12.41, 5.12, 23.17], [-10.64, 4.09, 24.96], [-12.4, 5.14, 28.44], [-10.63, 4.12, 30.23], [-12.4, 5.12, 32.04], [-5.32, 1.02, 7.19], [-7.1, 2.05, 8.98], [-5.32, 1.02, 10.77], [-7.09, 2.05, 14.25], [-5.32, 1.02, 16.05], [-7.09, 2.05, 17.84], [-5.32, 1.02, 21.37], [-7.09, 2.05, 23.17], [-5.32, 1.02, 24.96], [-7.08, 2.03, 28.45], [-5.31, 1.0, 30.25], [-7.09, 2.05, 32.03], [-7.1, 4.09, 7.19], [-8.87, 5.12, 8.98], [-7.1, 4.09, 10.77], [-8.86, 5.12, 14.25], [-7.09, 4.09, 16.05], [-8.86, 5.12, 17.84], [-7.09, 4.09, 21.37], [-8.86, 5.12, 23.17], [-7.09, 4.09, 24.96], [-8.86, 5.13, 28.43], [-7.08, 4.09, 30.21], [-8.84, 5.11, 32.03], [-1.78, 1.02, 7.19], [-3.55, 2.05, 8.98], [-1.78, 1.02, 10.77], [-3.55, 2.05, 14.25], [-1.77, 1.02, 16.05], [-3.55, 2.05, 17.84], [-1.77, 1.02, 21.37], [-3.55, 2.05, 23.17], [-1.77, 1.02, 24.96], [-3.54, 2.01, 28.45], [-1.76, 1.0, 30.25], [-3.54, 2.04, 32.03], [-3.55, 4.09, 7.19], [-5.33, 5.12, 8.98], [-3.55, 4.09, 10.77], [-5.32, 5.12, 14.25], [-3.55, 4.09, 16.05], [-5.32, 5.12, 17.84], [-3.55, 4.09, 21.37], [-5.32, 5.12, 23.17], [-3.55, 4.09, 24.96], [-5.31, 5.11, 28.43], [-3.54, 4.06, 30.2], [-5.3, 5.07, 32.0], [-15.96, 1.02, 7.19], [-0.01, 2.05, 8.98], [-15.96, 1.02, 10.77], [0.0, 2.05, 14.25], [-15.96, 1.02, 16.05], [0.0, 2.05, 17.84], [-15.96, 1.02, 21.37], [0.0, 2.05, 23.17], [-15.96, 1.02, 24.96], [-17.72, 2.03, 28.45], [-15.94, 1.02, 30.25], [-17.71, 2.06, 32.03], [-0.0, 4.09, 7.19], [-1.78, 5.12, 8.98], [-0.01, 4.09, 10.77], [-1.77, 5.12, 14.25], [0.0, 4.09, 16.05], [-1.77, 5.12, 17.84], [0.0, 4.09, 21.37], [-1.77, 5.12, 23.17], [0.0, 4.09, 24.96], [-1.76, 5.11, 28.43], [-17.72, 4.09, 30.22], [-1.78, 5.07, 32.0], [-16.82, 1.62, 56.12], [-1.3, 0.37, 56.84], [-1.3, 5.13, 54.57], [-16.81, 3.64, 54.46], [-16.82, 2.03, 52.33], [-1.3, 0.52, 52.38], [-1.31, 5.12, 50.24], [-16.82, 3.62, 50.23], [-3.52, 2.05, 48.11], [-1.31, 0.55, 48.11], [-1.31, 5.12, 45.98], [-3.52, 3.62, 45.98], [-16.82, 2.05, 43.85], [-1.31, 0.55, 43.85], [-1.31, 5.12, 41.72], [-16.82, 3.62, 41.72], [-16.82, 2.04, 39.61], [-1.31, 0.53, 39.59], [-1.32, 5.13, 37.41], [-16.82, 3.64, 37.48], [-16.81, 1.65, 35.79], [-1.29, 0.37, 35.17], [-3.52, 1.62, 56.12], [-5.73, 0.37, 56.84], [-5.73, 5.13, 54.57], [-3.51, 3.64, 54.46], [-3.52, 2.03, 52.33], [-5.73, 0.52, 52.38], [-5.74, 5.12, 50.24], [-3.52, 3.62, 50.23], [-7.96, 2.05, 48.11], [-5.74, 0.55, 48.11], [-5.74, 5.12, 45.98], [-7.96, 3.62, 45.98], [-3.52, 2.05, 43.85], [-5.74, 0.55, 43.85], [-5.74, 5.12, 41.72], [-3.52, 3.62, 41.72], [-3.52, 2.04, 39.61], [-5.74, 0.53, 39.59], [-5.73, 5.13, 37.41], [-3.52, 3.63, 37.47], [-3.52, 1.64, 35.75], [-5.76, 0.37, 35.17], [-7.95, 1.62, 56.12], [-10.16, 0.37, 56.84], [-10.16, 5.13, 54.57], [-7.95, 3.64, 54.46], [-7.95, 2.03, 52.33], [-10.17, 0.52, 52.38], [-10.17, 5.12, 50.24], [-7.96, 3.62, 50.23], [-12.39, 2.05, 48.11], [-10.17, 0.55, 48.11], [-10.17, 5.12, 45.98], [-12.39, 3.62, 45.98], [-7.96, 2.05, 43.85], [-10.17, 0.55, 43.85], [-10.17, 5.12, 41.72], [-7.96, 3.62, 41.72], [-7.96, 2.04, 39.61], [-10.17, 0.53, 39.58], [-10.16, 5.13, 37.4], [-7.96, 3.64, 37.48], [-7.97, 1.65, 35.78], [-10.19, 0.37, 35.14], [-12.38, 1.62, 56.12], [-14.6, 0.37, 56.84], [-14.59, 5.13, 54.57], [-12.38, 3.64, 54.46], [-12.38, 2.03, 52.33], [-14.6, 0.52, 52.38], [-14.6, 5.12, 50.24], [-12.39, 3.62, 50.23], [-16.82, 2.05, 48.11], [-14.6, 0.55, 48.11], [-14.6, 5.12, 45.98], [-16.82, 3.62, 45.98], [-12.39, 2.05, 43.85], [-14.6, 0.55, 43.85], [-14.6, 5.12, 41.72], [-12.39, 3.62, 41.72], [-12.39, 2.04, 39.62], [-14.6, 0.53, 39.58], [-14.61, 5.13, 37.41], [-12.39, 3.65, 37.49], [-12.39, 1.65, 35.81], [-14.59, 0.37, 35.14]], "largest_force_eV_per_A": 0.019}, "notes_on_the_results": {"warnings": ["r²SCAN all but closes InAs's gap, so its edges are less sure."]}, "run_times": ["structure search with the learned potential PET-MAD and D3 (208 atoms): 269 s on 16 vCPUs (AMD EPYC).", "r²SCAN+rVV10 potentials and edges of a bulk crystal in our DFT code, 2 runs (2 to 6 atoms): 4 s each on 16 vCPUs (AMD EPYC).", "HSE06 band edges of a bulk crystal in our DFT code, 2 runs (2 to 6 atoms): 6 to 31 s each on 16 vCPUs (AMD EPYC, Intel Xeon).", "r²SCAN+rVV10 relaxation of a slab in our DFT code (208 atoms): 500 s on 60 vCPUs (AMD EPYC).", "r²SCAN+rVV10 single point of a slab in our DFT code (208 atoms): 307 s on 60 vCPUs (AMD EPYC).", "r²SCAN+rVV10 relaxation of a slab in our DFT code, 2 runs (88 to 120 atoms): 168 to 296 s each on 16 vCPUs (Intel Xeon).", "r²SCAN+rVV10 single point of a slab in our DFT code, 2 runs (88 to 120 atoms): 97 to 137 s each on 16 vCPUs (AMD EPYC)."]}